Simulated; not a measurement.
{"material": "P6₃/m Nb₃Te₄(11-20) on P6₃/mmc Sc₂O₂S(0001)", "family": "metals on semiconductors and insulators", "design": {"substrate": "Sc2O2S", "film": "Nb3Te4", "fit": 1}, "method": "One abrupt interface between two stoichiometric slabs in vacuum, at 0 K, with the film strained to the substrate. Indices are on the axes of each space group's standard setting. Each crystal was relaxed beforehand in r²SCAN+rVV10 in VASP. The learned potential PET-MAD ranked its faces and endings, and with D3 chose the arrangement, and but for magnetic metals and some other magnets set the film's thinning and inner displacements and each slab's far face, which DFT holds as they are. r²SCAN+rVV10 in our DFT code (PAW, 480 eV, dipole correction) relaxed up to 6 Å on each side of the interface, and the same atoms of each slab alone, for up to three pairs of endings. The values are those of the pair with the highest work of separation less the cost of its two cuts, which is the potential's less what the bare slabs gain in DFT. Band edges are those of the unstrained bulk crystals in HSE06, plus any spin–orbit shift from r²SCAN in VASP, lined up by the atoms' potentials in each slab's middle, and followed to the interface along any field there.", "check_against_measurements": {"summary": "The barriers were compared with published measurements on 249 pairs, whatever face was measured and with a pair's two barriers related by its measured gap, and were 0.45 eV off for electrons and 0.53 for holes (root mean square), with the largest misses on wide gaps. Their differences between two substrates under one metal beat predicting none, though for electrons only narrowly without the gaps of over 5 eV, but those between two metals on one substrate didn't: they were 0.44 eV off against 0.38, though 70% of those measured at 0.2 eV or more had the right sign. The works were compared with those of 62 pairs, mostly from liquid drops on ceramics or glass and then raised by 28% (the median by which the solid metals' calculated surface energies exceed their liquids' measured surface tensions), and were 0.76 J/m² too high on average, most of all on nitrides, SiC and diamond, and their differences were worse than predicting none (1.04 against 0.54 J/m²). The dipole is unchecked. Where two metals' barriers were calculated to differ by 0.65 eV or more, the measured difference was typically a third of that, so a ranking of metals is the calculation's, and may not hold in real contacts. The 25 electron barriers that were calculated at 0.6 eV or less, with 1.5 eV or more for holes, were 0.5 eV too low on average. About a fifth of the library was added after this comparison: most of its magnets, ordered alloys and semimetals, every crystal of over 24 atoms, and those with Pr, Nd or a noble gas. Eleven electron barriers with those metals, seven of them Cr's, were then 0.77 eV off, or 0.43 without Cr on BN, which was 2.2 eV too low. Three more were stopped unfinished.", "properties": {"electron barrier": {"bar": "missed, with an error in a change of substrate of 0.63 eV, against a bar of 0.40 and 1.31 for predicting no change", "least_change_taken_as_resolved": "0.65 eV"}, "hole barrier": {"bar": "missed, with an error in a change of substrate of 0.80 eV, against a bar of 0.40 and 1.71 for predicting no change", "least_change_taken_as_resolved": "0.8 eV"}}, "failed": {"a barrier's change between two metals on one substrate": "an error of 0.44 eV, against a bar of 0.40 and 0.38 for predicting no change", "work of separation": "an error in a change of 1.04 J/m², against a bar of 0.45 and 0.54 for predicting no change"}}, "known_limit": "Against measurements of liquid metals on crystals with a gap, this method's works of separation did worse than predicting no change. They are those of ideal, clean faces, and can be many times the measured ones, above all on diamond, SiC and nitrides.", "warnings": ["Nothing tests how far the two crystals would react in time, or whether this interface could be grown. Other faces, endings or oxygen contents can give very different values."], "caution": "Some of these results are doubtful; see the notes after them.", "substrate": {"formula": "Sc2O2S", "space_group": "P6_3/mmc", "lattice_lengths_A": [3.527, 3.527, 12.538], "face": "(0001)", "cells_in_the_ending": 1, "outer_planes_before_relaxing": "O, Sc at 0.5 Å, S at 2.3 Å", "on_the_relaxed_bare_face": "each element's outermost atom lies at a depth of 0.0 Å for O, 0.6 Å for Sc and 2.4 Å for S", "hse06_gap_eV": 3.24, "r2scan_rvv10_gap_without_spin_orbit_coupling_eV": 2.39, "spin_orbit_coupling_included": false, "bare_ionisation_energy_eV": 5.94, "bare_electron_affinity_eV": 2.7}, "film": {"formula": "Nb3Te4", "space_group": "P6_3/m", "lattice_lengths_A": [10.752, 10.752, 3.648], "face": "(11-20)", "cells_in_the_ending": 1, "outer_planes_before_relaxing": "Te, Nb at 0.7 Å, Te at 1.1 Å, Nb at 1.5 Å (the cut goes through a plane of Te₂, and leaves it partly filled, with Te)", "on_the_relaxed_bare_face": "each element's outermost atom lies at a depth of 0.0 Å for Te and 1.2 Å for Nb", "note": "The lattice lengths are the unstrained crystal's, and the bare levels the strained film's.", "bare_work_function_eV": 4.43}, "fit": "1 cell of Nb₃Te₄(11-20) on 6 of Sc₂O₂S(0001), with [0001] along [11-20], in 64.7 Å² and 132 atoms; the film is strained by −1.6% and −3.3% in the plane and +2.4% along its normal", "values": {"electron_barrier_eV": 0.95, "hole_barrier_eV": 2.29, "work_of_separation_J_per_m2": 0.46, "shortest_distance_across_A": 1.98, "interface_dipole_eV": 0.78}, "standard_errors": {}, "definitions": {"electron_barrier_eV": "The substrate's conduction edge less the Fermi level.", "hole_barrier_eV": "The Fermi level less the substrate's valence edge.", "work_of_separation_J_per_m2": "The energy to part the interface into two relaxed slabs, with the film still strained.", "shortest_distance_across_A": "The shortest distance between an atom of the substrate and one of the film.", "interface_dipole_eV": "How far joining raises the film's levels against the substrate's, from where a common vacuum level puts them."}, "search": ["the learned potential PET-MAD, with D3's dispersion, relaxed 32 placings, and has a work of separation of 0.58 J/m² for this one", "Sc₂O₂S ends, before relaxing and in one cell of its face, in O, Sc at 0.5 Å, S at 2.3 Å", "Nb₃Te₄ ends, before relaxing and in one cell of its face, in Te, Nb at 0.7 Å, Te at 1.1 Å, Nb at 1.5 Å (the cut goes through a plane of Te₂, and leaves it partly filled, with Te)"], "other_endings": [], "bonding": "shortest distance across 1.98 Å (Nb–O, the film's atom first); contacts within 1.17 times their covalent radii and 0.7 Å of both atoms' shortest: Nb–O 1.5 per nm² at 1.98 Å, Te–Sc 4.6 per nm² at 3.19–3.53 Å", "structure": {"cell_A": [[3.527, 0.0, 0.0], [0.0, 18.329, 0.0], [0.0, 0.0, 50.4]], "symbols": "O Sc S Sc O O Sc S Sc O O Sc S Sc O O Sc S Sc O O Sc S Sc O O Sc S Sc O O Sc S Sc O O Sc S Sc O O Sc S Sc O O Sc S Sc O O Sc S Sc O O Sc S Sc O O Sc S Sc O O Sc S Sc O O Sc S Sc O O Sc S Sc O O Sc S Sc O O Sc S Sc O Te Nb Te Nb Te Te Nb Nb Te Te Nb Te Nb Te Te Nb Te Nb Te Te Nb Nb Te Te Nb Te Nb Te Te Nb Te Nb Te Te Nb Nb Te Te Nb Te Nb Te", "substrate_atoms": 90, "positions_from_the_learned_potential_A": [[3.52, 2.04, 7.19], [1.76, 1.02, 7.76], [3.52, 18.33, 9.55], [1.76, 1.02, 11.33], [3.52, 2.04, 11.85], [1.76, 1.02, 13.48], [-0.0, 2.04, 14.0], [0.0, 0.0, 15.8], [-0.0, 2.04, 17.59], [1.76, 1.02, 18.11], [3.53, 2.05, 19.73], [1.76, 1.05, 20.22], [3.53, 0.12, 21.99], [1.76, 1.31, 23.8], [3.53, 2.2, 24.42], [1.76, 5.09, 7.19], [3.52, 4.07, 7.76], [1.76, 3.05, 9.55], [3.52, 4.07, 11.33], [1.76, 5.09, 11.85], [-0.0, 4.07, 13.48], [1.76, 5.09, 14.0], [1.76, 3.05, 15.8], [1.76, 5.09, 17.59], [-0.0, 4.07, 18.11], [1.76, 5.09, 19.73], [3.53, 4.09, 20.21], [1.76, 3.12, 21.99], [0.0, 4.16, 23.77], [1.76, 5.07, 24.39], [3.52, 8.15, 7.19], [1.76, 7.13, 7.76], [3.52, 6.11, 9.55], [1.76, 7.13, 11.33], [3.52, 8.15, 11.85], [1.76, 7.13, 13.48], [-0.0, 8.15, 14.0], [-0.0, 6.11, 15.8], [-0.0, 8.15, 17.59], [1.76, 7.13, 18.11], [0.0, 8.14, 19.73], [1.76, 7.12, 20.22], [3.53, 6.1, 22.02], [1.76, 7.04, 23.81], [0.0, 8.0, 24.4], [1.76, 11.2, 7.19], [3.52, 10.18, 7.76], [1.76, 9.16, 9.55], [3.52, 10.18, 11.33], [1.76, 11.2, 11.85], [3.53, 10.18, 13.48], [1.76, 11.2, 14.0], [1.76, 9.16, 15.8], [1.76, 11.2, 17.59], [3.53, 10.18, 18.11], [1.76, 11.21, 19.76], [0.0, 10.16, 20.23], [1.76, 9.07, 22.0], [0.0, 9.91, 23.77], [1.76, 10.81, 24.37], [3.52, 14.26, 7.19], [1.76, 13.24, 7.76], [3.52, 12.22, 9.55], [1.76, 13.24, 11.33], [3.52, 14.26, 11.85], [1.76, 13.24, 13.48], [-0.0, 14.26, 14.0], [-0.0, 12.22, 15.8], [-0.0, 14.26, 17.59], [1.76, 13.24, 18.11], [3.53, 14.27, 19.82], [1.76, 13.23, 20.27], [3.53, 12.15, 22.08], [1.77, 12.74, 23.94], [0.0, 13.07, 25.01], [1.76, 17.31, 7.19], [3.52, 16.29, 7.76], [1.76, 15.27, 9.55], [3.52, 16.29, 11.33], [1.76, 17.31, 11.85], [3.53, 16.29, 13.48], [1.76, 17.31, 14.0], [1.76, 15.27, 15.8], [1.76, 17.31, 17.59], [3.53, 16.29, 18.11], [1.76, 17.27, 19.79], [3.53, 16.3, 20.27], [1.76, 15.26, 22.38], [3.53, 16.75, 23.78], [1.76, 17.72, 24.34], [0.0, 18.04, 43.21], [1.77, 1.49, 41.95], [0.0, 8.52, 41.78], [1.76, 16.89, 41.12], [0.0, 3.59, 41.71], [3.53, 14.76, 40.76], [3.53, 6.14, 40.44], [1.76, 8.18, 39.64], [1.76, 0.72, 39.34], [1.76, 11.44, 39.56], [3.53, 16.88, 38.89], [1.76, 5.64, 38.4], [3.53, 13.01, 38.1], [3.53, 8.92, 37.46], [1.76, 15.16, 37.4], [1.76, 11.08, 36.77], [3.53, 18.2, 36.27], [1.76, 7.37, 35.83], [3.53, 12.61, 35.3], [3.52, 5.35, 35.19], [3.53, 15.6, 35.14], [1.76, 17.68, 34.18], [1.76, 9.59, 34.13], [1.76, 2.34, 34.03], [3.52, 7.57, 33.5], [1.76, 15.08, 33.05], [3.52, 3.86, 32.56], [3.53, 18.13, 31.93], [1.76, 6.02, 31.87], [1.76, 1.96, 31.22], [3.53, 9.31, 30.98], [1.76, 16.4, 30.44], [3.53, 3.54, 29.76], [3.52, 14.27, 29.81], [0.0, 6.77, 29.7], [1.76, 8.83, 28.95], [1.76, 0.3, 28.59], [1.76, 11.34, 27.73], [3.53, 16.53, 28.23], [1.76, 6.47, 27.57], [3.53, 13.31, 26.96], [1.76, 15.44, 26.31]], "relaxed_positions_A": [[3.52, 2.04, 7.19], [1.76, 1.02, 7.76], [3.52, 18.33, 9.55], [1.76, 1.02, 11.33], [3.52, 2.04, 11.85], [1.76, 1.02, 13.48], [0.0, 2.04, 14.0], [0.0, 0.0, 15.8], [0.0, 2.04, 17.59], [1.76, 1.02, 18.11], [3.53, 2.04, 19.71], [1.76, 1.03, 20.24], [3.53, 0.11, 22.0], [1.76, 1.31, 23.8], [3.53, 2.22, 24.39], [1.76, 5.09, 7.19], [3.52, 4.07, 7.76], [1.76, 3.05, 9.55], [3.52, 4.07, 11.33], [1.76, 5.09, 11.85], [0.0, 4.07, 13.48], [1.76, 5.09, 14.0], [1.76, 3.05, 15.8], [1.76, 5.09, 17.59], [0.0, 4.07, 18.11], [1.76, 5.1, 19.71], [3.53, 4.09, 20.23], [1.76, 3.12, 21.97], [-0.0, 4.16, 23.78], [1.76, 5.07, 24.35], [3.52, 8.15, 7.19], [1.76, 7.13, 7.76], [3.52, 6.11, 9.55], [1.76, 7.13, 11.33], [3.52, 8.15, 11.85], [1.76, 7.13, 13.48], [0.0, 8.15, 14.0], [0.0, 6.11, 15.8], [0.0, 8.15, 17.59], [1.76, 7.13, 18.11], [-0.0, 8.14, 19.71], [1.76, 7.12, 20.24], [3.53, 6.11, 22.01], [1.76, 7.06, 23.86], [-0.0, 8.01, 24.39], [1.76, 11.2, 7.19], [3.52, 10.18, 7.76], [1.76, 9.16, 9.55], [3.52, 10.18, 11.33], [1.76, 11.2, 11.85], [3.53, 10.18, 13.48], [1.76, 11.2, 14.0], [1.76, 9.16, 15.8], [1.76, 11.2, 17.59], [3.53, 10.18, 18.11], [1.76, 11.21, 19.74], [-0.0, 10.16, 20.25], [1.76, 9.08, 21.98], [-0.0, 9.94, 23.79], [1.76, 10.8, 24.36], [3.52, 14.26, 7.19], [1.76, 13.24, 7.76], [3.52, 12.22, 9.55], [1.76, 13.24, 11.33], [3.52, 14.26, 11.85], [1.76, 13.24, 13.48], [0.0, 14.26, 14.0], [0.0, 12.22, 15.8], [0.0, 14.26, 17.59], [1.76, 13.24, 18.11], [3.53, 14.27, 19.81], [1.76, 13.22, 20.3], [3.53, 12.15, 22.06], [1.76, 12.76, 23.98], [-0.0, 12.98, 24.99], [1.76, 17.31, 7.19], [3.52, 16.29, 7.76], [1.76, 15.27, 9.55], [3.52, 16.29, 11.33], [1.76, 17.31, 11.85], [3.53, 16.29, 13.48], [1.76, 17.31, 14.0], [1.76, 15.27, 15.8], [1.76, 17.31, 17.59], [3.53, 16.29, 18.11], [1.76, 17.27, 19.77], [3.53, 16.29, 20.31], [1.76, 15.26, 22.35], [3.53, 16.73, 23.88], [1.76, 17.74, 24.33], [0.0, 18.1, 43.17], [1.77, 1.55, 41.9], [0.0, 8.58, 41.73], [1.76, 16.95, 41.07], [0.0, 3.66, 41.66], [3.53, 14.83, 40.72], [3.53, 6.2, 40.4], [1.76, 8.24, 39.6], [1.76, 0.78, 39.29], [1.76, 11.5, 39.52], [3.53, 16.94, 38.84], [1.76, 5.7, 38.35], [3.53, 13.07, 38.06], [3.53, 8.98, 37.42], [1.76, 15.22, 37.35], [1.76, 11.14, 36.72], [3.53, 18.26, 36.22], [1.76, 7.43, 35.78], [3.53, 12.67, 35.25], [3.52, 5.41, 35.14], [3.53, 15.67, 35.1], [1.76, 17.74, 34.13], [1.76, 9.65, 34.09], [1.76, 2.4, 33.99], [3.53, 7.63, 33.46], [1.76, 15.14, 33.01], [3.53, 3.93, 32.52], [3.53, 18.19, 31.88], [1.76, 6.08, 31.83], [1.76, 2.03, 31.19], [3.53, 9.22, 30.87], [1.76, 16.43, 30.39], [3.53, 3.61, 29.72], [3.53, 14.3, 29.77], [-0.0, 6.72, 29.59], [1.76, 8.77, 28.81], [1.76, 0.3, 28.57], [1.76, 11.43, 27.83], [3.53, 16.52, 28.17], [1.76, 6.45, 27.43], [3.53, 13.31, 26.95], [1.76, 15.48, 26.23]], "largest_force_eV_per_A": 0.074}, "notes_on_the_results": {"warnings": ["The joined cell has rearranged, moving an atom of O in Sc₂O₂S by 1.4 Å, and another search could end elsewhere."]}, "run_times": ["structure search with the learned potential PET-MAD and D3 (132 atoms): 244 s on 16 vCPUs (AMD EPYC).", "r²SCAN+rVV10 potentials and edges of a bulk crystal in our DFT code (10 atoms): 7 s on 16 vCPUs (Intel Xeon).", "HSE06 band edges of a bulk crystal in our DFT code (10 atoms): 10 s on 16 vCPUs (AMD EPYC).", "r²SCAN+rVV10 relaxation of a slab in our DFT code, 3 runs (42 to 132 atoms): 139 to 1,836 s each on 16 vCPUs (Intel Xeon).", "r²SCAN+rVV10 single point of a slab in our DFT code, 3 runs (42 to 132 atoms): 121 to 370 s each on 16 vCPUs (Intel Xeon)."]}